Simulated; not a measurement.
{"material": "R3m MoS₂(0001) on 6H SiC(0001)B", "family": "junctions of semiconductors and insulators", "design": {"substrate": "SiC 6H", "film": "MoS2 R3m", "fit": 1}, "method": "One abrupt interface between two stoichiometric slabs in vacuum, at 0 K, with the film strained to the substrate. Indices are on the axes of each space group's standard setting. Each crystal was relaxed beforehand in r²SCAN+rVV10 in VASP. The learned potential PET-MAD ranked its faces and endings, and with D3 chose the arrangement, and but for magnetic metals and some other magnets set the film's thinning and inner displacements and each slab's far face, which DFT holds as they are. r²SCAN+rVV10 in our DFT code (PAW, 480 eV, dipole correction) relaxed up to 6 Å on each side of the interface, and the same atoms of each slab alone, for up to three pairs of endings. The values are those of the pair with the highest work of separation less the cost of its two cuts, which is the potential's less what the bare slabs gain in DFT. Band edges are those of the unstrained bulk crystals in HSE06, plus any spin–orbit shift from r²SCAN in VASP, lined up by the atoms' potentials in each slab's middle, and followed to the interface along any field there.", "check_against_measurements": {"summary": "The valence offsets were compared with published measurements on 103 pairs, whatever face was measured, and the conduction offsets on 40, many of them derived from measured gaps. They were 0.91 and 0.93 eV off (root mean square). Half of the valence offsets were within 0.38 eV, but 19 missed by over 1 eV, and the worst by 3.9 eV. Sorted afterwards, those with a face that is said to be made neutral by a partly filled plane, or with a warning of a field, did no better than predicting no change, and those with a gap of over 6 eV were about 1.2 eV off. The work and the dipole are unchecked. About a fifth of the library was added after this comparison: most of its magnets, ordered alloys and semimetals, every crystal of over 24 atoms, and those with Pr, Nd or a noble gas.", "properties": {"valence offset": {"bar": "missed, with a mean error in a change of 0.92 eV, against a bar of 0.35 and 1.76 for predicting no change", "least_change_taken_as_resolved": "0.95 eV"}, "conduction offset": {"bar": "missed, with a mean error in a change of 0.70 eV, against a bar of 0.35 and 1.42 for predicting no change", "least_change_taken_as_resolved": "0.95 eV"}}}, "known_limit": "Our DFT code often warns that a k-mesh, which is shifted off Γ, lacks the crystal's symmetry. For 107 bulk crystals with that warning, the HSE06 gaps were within 0.1 eV of VASP's. Its effect on the slabs is untested.", "warnings": ["Nothing tests how far the two crystals would react in time, or whether this interface could be grown. Other faces, endings or oxygen contents can give very different values."], "caution": "Some of these results are doubtful; see the notes after them.", "substrate": {"formula": "SiC", "space_group": "P6_3mc (6H)", "lattice_lengths_A": [3.074, 3.074, 15.086], "face": "(0001)B", "cells_in_the_ending": 4, "outer_planes_before_relaxing": "Si, C₄ at 1.9 Å, Si₄ at 2.5 Å", "on_the_relaxed_bare_face": "each element's outermost atom lies at a depth of 0.0 Å for Si and 0.9 Å for C", "hse06_gap_eV": 2.91, "r2scan_rvv10_gap_without_spin_orbit_coupling_eV": 2.36, "spin_orbit_coupling_included": false, "bare_ionisation_energy_eV": 5.85, "bare_electron_affinity_eV": 2.94}, "film": {"formula": "MoS2", "space_group": "R3m", "lattice_lengths_A": [3.178, 3.178, 18.608], "face": "(0001)", "cells_in_the_ending": 1, "outer_planes_before_relaxing": "S, Mo at 1.6 Å", "on_the_relaxed_bare_face": "each element's outermost atom lies at a depth of 0.0 Å for S and 1.6 Å for Mo", "note": "The lattice lengths are the unstrained crystal's, and the bare levels the strained film's.", "hse06_gap_eV": 1.41, "r2scan_rvv10_gap_without_spin_orbit_coupling_eV": 1.02, "spin_orbit_coupling_included": true, "bare_ionisation_energy_eV": 5.57, "bare_electron_affinity_eV": 4.16}, "fit": "4 cells of MoS₂(0001) on 4 of SiC(0001)B, with [11-20] along [11-20], in 32.7 Å² and 120 atoms; the film is strained by −3.2% and −3.2% in the plane and +1.9% along its normal", "values": {"valence_offset_eV": 0.18, "conduction_offset_eV": -1.32, "work_of_separation_J_per_m2": 0.71, "shortest_distance_across_A": 2.27, "interface_dipole_eV": -0.1, "alignment": "straddling (type I), with the lower conduction edge in MoS₂ and the higher valence edge in MoS₂"}, "standard_errors": {"valence_offset_eV": 0.12, "conduction_offset_eV": 0.12, "interface_dipole_eV": 0.11}, "definitions": {"valence_offset_eV": "The film's valence edge less the substrate's.", "conduction_offset_eV": "The film's conduction edge less the substrate's.", "work_of_separation_J_per_m2": "The energy to part the interface into two relaxed slabs, with the film still strained.", "shortest_distance_across_A": "The shortest distance between an atom of the substrate and one of the film.", "interface_dipole_eV": "How far joining raises the film's levels against the substrate's, from where a common vacuum level puts them.", "standard_errors": "Rough allowances for tied endings, a field in a slab, charge in r²SCAN's bands or a semimetal's gap on the k-mesh. They aren't statistical, and leave out the method's own error."}, "search": ["the learned potential PET-MAD, with D3's dispersion, relaxed 48 placings of 3 pairs of endings, and has a work of separation of 0.93 J/m² for this one", "SiC(0001)B is made neutral by a partly filled outer plane, and ends, before relaxing and in 4 cells of its face, in Si, C₄ at 1.9 Å, Si₄ at 2.5 Å", "MoS₂ ends, before relaxing and in one cell of its face, in S, Mo at 1.6 Å"], "other_endings": ["in the same DFT with SiC ending in another arrangement of the same planes, which ranks 0.03 J/m² behind: valence offset +0.06 eV, conduction offset −1.44 eV, dipole −0.14 eV and work of separation 0.70 J/m², with a bare ionisation energy of 5.78 eV for SiC and S–Si nearest across (its joined cell's furthest atom, of Si, moved 2.03 Å; less sure, for a field in a slab, next to no gap in the joined cell, states deep in a bare slab's gap, a rearranged joined cell and a rearranged bare slab)", "in the same DFT with SiC ending in C₃, Si₄ at 0.6 Å, C₄ at 2.5 Å, which ranks 0.39 J/m² behind: valence offset +0.95 eV, conduction offset −0.56 eV, dipole −0.86 eV and work of separation 0.53 J/m², with a bare ionisation energy of 7.38 eV for SiC and S–C nearest across (its joined cell's furthest atom, of C, moved 0.15 Å; less sure, for a field in a slab, next to no gap in the joined cell and states deep in a bare slab's gap)", "another pair of endings ties with the first, in this ranking or in the potential's alone, so its values could have come first"], "bonding": "shortest distance across 2.27 Å (S–Si, the film's atom first); contacts within 1.17 times their covalent radii and 0.7 Å of both atoms' shortest: S–Si 3.1 per nm² at 2.27 Å", "structure": {"cell_A": [[6.149, 0.0, 0.0], [-3.074, 5.325, 0.0], [0.0, 0.0, 60.48]], "symbols": "Si Si Si C C C C Si Si Si Si C C C C Si Si Si Si C C C C Si Si Si Si C C C C Si Si Si Si C C C C Si Si Si Si C C C C Si Si Si Si C C C C Si Si Si Si C C C C Si Si Si Si C C C C Si S Mo S S Mo S S Mo S S Mo S S Mo S S Mo S S Mo S S Mo S S Mo S S Mo S S Mo S S Mo S S Mo S S Mo S S Mo S S Mo S", "substrate_atoms": 72, "positions_from_the_learned_potential_A": [[1.49, 4.41, 7.54], [-1.49, 4.41, 7.54], [0.0, 1.83, 7.54], [6.15, 0.0, 7.76], [-1.52, 2.67, 7.8], [-0.0, 5.31, 7.79], [1.52, 2.67, 7.79], [0.0, 0.0, 9.77], [4.59, 2.65, 9.66], [3.07, 0.03, 9.66], [1.56, 2.65, 9.65], [1.53, 4.44, 10.3], [3.07, 1.78, 10.32], [-1.53, 4.44, 10.3], [0.0, 1.78, 10.3], [1.54, 4.44, 12.2], [3.07, 1.77, 12.2], [-1.54, 4.44, 12.2], [-0.0, 1.77, 12.2], [4.61, 0.89, 12.83], [3.07, 3.55, 12.83], [1.54, 0.89, 12.83], [-0.0, 3.55, 12.83], [4.61, 0.89, 14.71], [3.07, 3.55, 14.71], [1.54, 0.89, 14.71], [-0.0, 3.55, 14.71], [0.0, 0.0, 15.34], [-1.54, 2.66, 15.34], [3.07, -0.0, 15.34], [1.54, 2.66, 15.34], [0.0, 0.0, 17.23], [-1.54, 2.66, 17.23], [3.07, -0.0, 17.23], [1.54, 2.66, 17.23], [4.61, 0.89, 17.86], [3.07, 3.55, 17.86], [1.54, 0.89, 17.86], [-0.0, 3.55, 17.86], [4.61, 0.89, 19.75], [3.07, 3.55, 19.75], [1.54, 0.89, 19.75], [-0.0, 3.55, 19.75], [1.54, 4.44, 20.37], [3.07, 1.77, 20.37], [-1.54, 4.44, 20.37], [-0.0, 1.77, 20.37], [1.54, 4.44, 22.26], [3.07, 1.77, 22.26], [-1.54, 4.44, 22.26], [-0.0, 1.77, 22.26], [0.0, 0.0, 22.88], [-1.54, 2.66, 22.88], [3.07, -0.0, 22.88], [1.54, 2.66, 22.88], [-0.0, 0.01, 24.79], [-1.53, 2.65, 24.79], [-0.0, 5.32, 24.76], [1.53, 2.66, 24.79], [1.53, 4.44, 25.35], [3.07, 1.77, 25.35], [-1.53, 4.44, 25.35], [-0.0, 1.77, 25.52], [1.61, 4.39, 27.23], [3.07, 1.86, 27.23], [-1.61, 4.39, 27.23], [0.0, 1.77, 27.59], [4.51, 0.83, 27.93], [3.07, 3.55, 27.79], [1.64, 0.82, 27.94], [0.0, 3.67, 27.94], [0.0, 5.32, 28.86], [4.62, 0.89, 52.94], [-3.07, 5.32, 51.35], [4.62, 0.89, 49.77], [-1.53, 2.65, 46.73], [0.01, 1.76, 45.15], [-1.53, 2.65, 43.56], [0.01, 1.76, 40.41], [4.62, 0.88, 38.83], [0.01, 1.76, 37.24], [0.0, 0.0, 34.23], [-1.56, 4.43, 32.63], [0.0, 0.01, 31.04], [1.54, 0.89, 52.94], [0.0, 5.32, 51.35], [1.54, 0.89, 49.77], [1.55, 2.65, 46.73], [3.08, 1.76, 45.15], [1.55, 2.65, 43.56], [3.08, 1.76, 40.41], [1.55, 0.88, 38.83], [3.08, 1.76, 37.24], [3.08, 0.0, 34.21], [1.57, 4.42, 32.63], [3.08, 0.0, 31.11], [3.08, 3.55, 52.94], [-1.53, 2.66, 51.35], [3.08, 3.55, 49.77], [-3.06, 5.31, 46.73], [-1.53, 4.43, 45.15], [-3.06, 5.31, 43.56], [-1.53, 4.43, 40.41], [3.08, 3.54, 38.83], [-1.53, 4.43, 37.24], [-1.54, 2.67, 34.24], [0.0, 1.78, 32.64], [-1.53, 2.66, 31.04], [0.0, 3.55, 52.94], [1.54, 2.66, 51.35], [0.0, 3.55, 49.77], [0.01, 5.31, 46.73], [1.55, 4.43, 45.15], [0.01, 5.31, 43.56], [1.55, 4.43, 40.41], [0.01, 3.54, 38.83], [1.55, 4.43, 37.24], [1.54, 2.66, 34.23], [3.08, 1.8, 32.64], [1.54, 2.66, 31.04]], "relaxed_positions_A": [[1.49, 4.41, 7.54], [-1.49, 4.41, 7.54], [0.0, 1.83, 7.54], [6.15, 0.0, 7.76], [-1.52, 2.67, 7.8], [-0.0, 5.31, 7.79], [1.52, 2.67, 7.79], [0.0, 0.0, 9.77], [4.59, 2.65, 9.66], [3.07, 0.03, 9.66], [1.56, 2.65, 9.65], [1.53, 4.44, 10.3], [3.07, 1.78, 10.32], [-1.53, 4.44, 10.3], [0.0, 1.78, 10.3], [1.54, 4.44, 12.2], [3.07, 1.77, 12.2], [-1.54, 4.44, 12.2], [0.0, 1.77, 12.2], [4.61, 0.89, 12.83], [3.07, 3.55, 12.83], [1.54, 0.89, 12.83], [0.0, 3.55, 12.83], [4.61, 0.89, 14.71], [3.07, 3.55, 14.71], [1.54, 0.89, 14.71], [0.0, 3.55, 14.71], [0.0, 0.0, 15.34], [-1.54, 2.66, 15.34], [3.07, 0.0, 15.34], [1.54, 2.66, 15.34], [0.0, 0.0, 17.23], [-1.54, 2.66, 17.23], [3.07, 0.0, 17.23], [1.54, 2.66, 17.23], [4.61, 0.89, 17.86], [3.07, 3.55, 17.86], [1.54, 0.89, 17.86], [0.0, 3.55, 17.86], [4.61, 0.89, 19.75], [3.07, 3.55, 19.75], [1.54, 0.89, 19.75], [0.0, 3.55, 19.75], [1.54, 4.44, 20.37], [3.07, 1.77, 20.37], [-1.54, 4.44, 20.37], [0.0, 1.77, 20.37], [1.54, 4.44, 22.26], [3.07, 1.77, 22.26], [-1.54, 4.44, 22.26], [0.0, 1.77, 22.26], [0.0, 0.0, 22.88], [-1.54, 2.66, 22.88], [3.07, 0.0, 22.88], [1.54, 2.66, 22.88], [0.0, 0.01, 24.79], [-1.53, 2.66, 24.79], [0.0, 5.32, 24.76], [1.53, 2.66, 24.79], [1.53, 4.44, 25.36], [3.07, 1.77, 25.36], [-1.53, 4.44, 25.36], [0.0, 1.77, 25.53], [1.62, 4.39, 27.23], [3.07, 1.87, 27.23], [-1.62, 4.39, 27.23], [-0.0, 1.78, 27.56], [4.51, 0.83, 27.95], [3.07, 3.55, 27.84], [1.64, 0.83, 27.95], [-0.0, 3.66, 27.95], [-0.0, 5.33, 28.83], [4.61, 0.9, 53.06], [-3.08, 5.33, 51.47], [4.61, 0.9, 49.88], [-1.53, 2.66, 46.85], [0.0, 1.77, 45.27], [-1.53, 2.66, 43.68], [0.0, 1.77, 40.53], [4.62, 0.89, 38.94], [0.0, 1.77, 37.36], [0.0, -0.0, 34.25], [-1.56, 4.43, 32.65], [0.0, 0.0, 31.04], [1.54, 0.9, 53.06], [-0.0, 5.33, 51.47], [1.54, 0.9, 49.88], [1.54, 2.66, 46.85], [3.08, 1.77, 45.27], [1.54, 2.66, 43.68], [3.08, 1.77, 40.53], [1.54, 0.89, 38.94], [3.08, 1.77, 37.36], [3.08, 0.0, 34.22], [1.56, 4.43, 32.65], [3.08, 0.0, 31.1], [3.07, 3.56, 53.06], [-1.54, 2.67, 51.47], [3.07, 3.56, 49.88], [-3.07, 5.32, 46.85], [-1.53, 4.44, 45.27], [-3.07, 5.32, 43.68], [-1.53, 4.44, 40.53], [3.08, 3.55, 38.94], [-1.53, 4.44, 37.36], [-1.54, 2.66, 34.25], [0.0, 1.78, 32.66], [-1.53, 2.66, 31.04], [-0.0, 3.56, 53.06], [1.54, 2.67, 51.47], [-0.0, 3.56, 49.88], [0.0, 5.32, 46.85], [1.54, 4.44, 45.27], [0.0, 5.32, 43.68], [1.54, 4.44, 40.53], [0.0, 3.55, 38.94], [1.54, 4.44, 37.36], [1.54, 2.66, 34.25], [3.08, 1.8, 32.65], [1.54, 2.66, 31.04]], "largest_force_eV_per_A": 0.051}, "notes_on_the_results": {"warnings": ["The slab of SiC carries a field, by which its levels are put 0.72 eV higher at the interface than in its middle. The values are less sure for that.", "Alone, the slab of SiC has states deep in its gap, as a face that isn't fully reconstructed does. Its bare levels, the dipole and the work may therefore be far from a real surface's, and so may the line-up where the crystals hardly bond.", "The joined cell has next to no gap in r²SCAN, so the offsets depend on how the states there are filled.", "The joined cell has rearranged, moving an atom of Si in SiC by 2.0 Å and an atom of Mo in MoS₂ by 1.8 Å, and another search could end elsewhere.", "Alone, the slab of SiC has rearranged, moving an atom of Si by 2.0 Å, much as in the joined cell. Its bare levels are that slab's, and the work is measured against it."]}, "run_times": ["structure search with the learned potential PET-MAD and D3 (120 atoms): 352 s on 16 vCPUs (AMD EPYC).", "r²SCAN+rVV10 potentials and edges of a bulk crystal in our DFT code, 2 runs (3 to 12 atoms): 9 to 10 s each on 16 vCPUs (AMD EPYC).", "HSE06 band edges of a bulk crystal in our DFT code, 2 runs (3 to 12 atoms): 13 to 17 s each on 16 vCPUs (AMD EPYC, Intel Xeon).", "r²SCAN+rVV10 relaxation of a slab in our DFT code, 7 runs (48 to 120 atoms): 36 to 605 s each on 16 vCPUs (AMD EPYC, Intel Xeon).", "r²SCAN+rVV10 single point of a slab in our DFT code, 7 runs (48 to 120 atoms): 32 to 238 s each on 16 vCPUs (AMD EPYC, Intel Xeon)."]}